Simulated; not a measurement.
{"reaction": "Pt(CH3)3Cp + HCl → Pt(CH3)3Cl + CpH", "what": "Protolysis in the gas: the Cl of HCl takes the place of Cp on Pt, and that leaves with its H.", "abbreviations": {"CpH": "cyclopentadiene, C5H6", "Cp": "cyclopentadienyl, C5H5"}, "about": "One reaction of two uncharged molecules in the gas. The first is a precursor for atomic layer or chemical vapour deposition, a fragment of one or the product of its earlier exchanges, and the other a co-reactant, etchant, by-product or radical that it may meet. Such reactions run where doses overlap, and are only analogues of those on a surface. The reaction was listed by rule, so the same pair may react faster in another way, and its molecules may never have been made. Each is taken as a monomer, though some, such as BH3 and many of Al's, dimerise. Formulas show which atoms are joined, and no multiple bonds.", "method": {"program": "PySCF 2.15.1, in Gaussian basis sets with density fitting. Elements beyond Kr have scalar-relativistic core potentials, and lighter ones no relativity.", "search": "The learned potential OrbMol-v2 searched each molecule's shapes, conformers and spins. It sought the path from random guesses with the bonds half made, and by drawing the free molecules together, and followed each saddle down on both sides. Isomers of one complex are taken to interconvert freely.", "structures": "The lowest few forms of each molecule and the lowest path's saddles were relaxed in ωB97X-D3(BJ), in def2-TZVP with def2-SVP on C and H. So were that path's intermediates, and the reactants' complex and the deepest one where the potential binds them by over 34 kJ/mol, in one whole spin. That functional also gave the harmonic vibrations (by finite differences), the dipoles, the Mayer bond orders and the Hirshfeld charges, whose free atoms are spherical, spin-restricted Hartree–Fock ones.", "energies": "Single points on those structures in def2-TZVPD, with no counterpoise correction. ωB97M-V is the main method, and each molecule has the spin that is lowest in it. Open shells are unrestricted, and so is a singlet saddle, pair's complex or molecule with a partly filled d shell, where ωB97X-D3(BJ) finds that lower. Those states were tested for stability only in that functional, from which the others start. The d⁰ molecules of Cr, Ru and Os were tested too, unless a doubt says otherwise, but are taken as open shells only where all four functionals prefer that by 8 kJ/mol or more, since exact exchange favours it. Other singlet molecules are restricted and untested. r²SCAN has no exact exchange, and usually puts barriers too low. Spin–orbit coupling is left out, but for the levels of free O, OH and halogen atoms, which are from separate first-order PBE0 runs in our DFT code.", "thermal_terms": "Ideal gases at 1 bar, of rigid rotors with unscaled harmonic vibrations, each in one conformer. The entropy of modes under about 100 cm⁻¹ is damped by Grimme's formula. All the methods share these terms."}, "known_errors": ["Against measurements on small molecules, ωB97M-V missed three of our five marks. Its reaction enthalpies are off by 7 kJ/mol on average (8%) in 27 cases with no transition metal, which passed, and by 20 (24%) in 14 with one, which missed. Its 16 rates of abstraction are off threefold on average, which passed. Its 12 other rates are off twentyfold, and their changes between like cases by 106%, which missed. The worst are its only two of transition metals: Ti(NMe2)4 with NH3 is ten million times too slow, for no known reason, and Fe(CO)4 with H2, which changes spin, 20,000 times too fast. Its 20 activation energies are off by 7 kJ/mol (42%), which missed. In that order CCSD(T), which lacks that Ti case, is off by 6%, 16%, elevenfold, eightfold and 21%. Four more cases have no calculated rate. Nearly all the rates are of silanes and germanes, and none is of Mo, W, Ru, Rh or Ir, nor of an exchange between centres, a silylation, an addition to an oxo or a transfer of O.", "In 47 random cases with a rate, most of them small, a separate search from other random starts gave one over ten times higher in 1 (2%), by 300,000 times, and over ten times lower in 2.", "DFT refines only the potential's lowest saddle for a stage, unless that fails. "], "molecules": {"Pt(CH3)3Cp": {"spin": "singlet", "reacting_bonds": ["Pt–C 2.32 Å, order 0.29; summed over that group's 5 donor atoms, 1.37"], "charges_e": ["Pt +0.49"], "dipole_D": 1.34, "symmetry_number": 1}, "HCl": {"spin": "singlet", "reacting_bonds": ["H–Cl 1.28 Å, order 0.99"], "dipole_D": 1.26, "symmetry_number": 1}, "Pt(CH3)3Cl": {"spin": "singlet", "reacting_bonds": ["Pt–Cl 2.33 Å, order 0.75"], "charges_e": ["Pt +0.52"], "dipole_D": 4.31, "symmetry_number": 1}, "CpH": {"spin": "singlet", "reacting_bonds": ["H–C 1.11 Å, order 0.92"], "dipole_D": 0.49, "symmetry_number": 2}}, "reaction_enthalpy_at_298_K_kJ_mol": {"ωB97M-V": 47.8, "PW6B95-D3(BJ)": 43.6, "PBE0-D3(BJ)": 40.7, "r²SCAN-D4": 32.7, "range": "15.1 kJ/mol, 37% of their mean size", "signs": "agree"}, "of_which_zero_point_kJ_mol": 7.0, "reaction_entropy_at_298_K_J_mol_K": 39.2, "ωB97M-V_reaction_free_energy_at_1_bar_kJ_mol": {"100 °C": 33.2, "200 °C": 29.5, "300 °C": 26.1, "400 °C": 22.8}, "paths": [{"whole_spin": "singlet", "tries": 128, "path": "The lowest found, which DFT didn't confirm whole, so it has no rate. A lower one may exist.", "stages": [{"no_saddle_in_DFT": "The potential has one between the reactants' complex and the products' complex. DFT converged no saddle from it.", "electronic_energy_of_the_potentials_saddle_over_the_free_reactants_kJ_mol": {"ωB97M-V": 54.1, "PW6B95-D3(BJ)": 45.3, "PBE0-D3(BJ)": 33.1, "r²SCAN-D4": 20.1, "range": "34.0 kJ/mol, 89% of their mean size", "signs": "agree"}}], "lowest_complexes_found": [{"what": "the products' complex", "enthalpy_over_the_free_reactants_at_298_K_kJ_mol": {"ωB97M-V": -26.1, "PBE0-D3(BJ)": -29.2, "r²SCAN-D4": -38.6, "range": "12.5 kJ/mol, 40% of their mean size", "signs": "agree"}, "entropy_at_298_K_J_mol_K": -146.4, "parting": ["Pt–C 2.48 Å, order 0.24; summed over that group's 5 donor atoms, 0.46", "H–Cl 5.40 Å, order 0.00"], "forming": ["Pt–Cl 2.38 Å, order 0.68", "H–C 1.11 Å, order 0.91"], "charge_on_the_first_reactants_atoms_e": 0.33}]}], "doubts": ["Some of these results are doubtful; see the notes after them."], "notes_on_the_results": {"doubts": ["A complex didn't converge in PW6B95-D3(BJ).", "On the potential the singlet saddle's descent towards the reactants stops in a strained form, about 73 kJ/mol over them. The way between the two wasn't sought, so the barrier may be higher."]}, "run_times": ["search over shapes, conformers and spins, with the learned potential OrbMol-v2, 4 runs (2 to 23 atoms): 10 to 211 s each on 4 vCPUs (AMD EPYC, Intel Xeon).", "ωB97X-D3(BJ) relaxations and vibrations, and single points in four functionals, in PySCF, 2 runs (14 to 23 atoms): 458 to 1,538 s each on 8 vCPUs (AMD EPYC).", "ωB97X-D3(BJ) relaxations and vibrations, and single points in four functionals, in PySCF, 2 runs (2 to 11 atoms): 8 to 154 s each on 4 vCPUs (AMD EPYC).", "search for a reaction's path, with the learned potential OrbMol-v2, 2 runs (25 atoms): 898 to 1,328 s each on 16 vCPUs (AMD EPYC).", "ωB97X-D3(BJ) saddle search and vibrations, and single points in four functionals, in PySCF (25 atoms): 19,302 s on 8 vCPUs (Intel Xeon).", "ωB97X-D3(BJ) relaxation of a complex, its vibrations, and single points in four functionals, in PySCF (25 atoms): 4,191 s on 8 vCPUs (AMD EPYC)."]}